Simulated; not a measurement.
{"material": "Fm-3m Cu(110) on R3c BaB₂O₄(11-20)", "family": "metals on semiconductors and insulators", "design": {"substrate": "BaB2O4", "film": "Cu", "fit": 1}, "method": "One abrupt interface between two stoichiometric slabs in vacuum, at 0 K, with the film strained to the substrate. Indices are on the axes of each space group's standard setting. Each crystal was relaxed beforehand in r²SCAN+rVV10 in VASP. The learned potential PET-MAD ranked its faces and endings, and with D3 chose the arrangement, and but for magnetic metals and some other magnets set the film's thinning and inner displacements and each slab's far face, which DFT holds as they are. r²SCAN+rVV10 in our DFT code (PAW, 480 eV, dipole correction) relaxed up to 6 Å on each side of the interface, and the same atoms of each slab alone, for up to three pairs of endings. The values are those of the pair with the highest work of separation less the cost of its two cuts, which is the potential's less what the bare slabs gain in DFT. Band edges are those of the unstrained bulk crystals in HSE06, plus any spin–orbit shift from r²SCAN in VASP, lined up by the atoms' potentials in each slab's middle, and followed to the interface along any field there.", "check_against_measurements": {"summary": "The barriers were compared with published measurements on 249 pairs, whatever face was measured and with a pair's two barriers related by its measured gap, and were 0.45 eV off for electrons and 0.53 for holes (root mean square), with the largest misses on wide gaps. Their differences between two substrates under one metal beat predicting none, though for electrons only narrowly without the gaps of over 5 eV, but those between two metals on one substrate didn't: they were 0.44 eV off against 0.38, though 70% of those measured at 0.2 eV or more had the right sign. The works were compared with those of 62 pairs, mostly from liquid drops on ceramics or glass and then raised by 28% (the median by which the solid metals' calculated surface energies exceed their liquids' measured surface tensions), and were 0.76 J/m² too high on average, most of all on nitrides, SiC and diamond, and their differences were worse than predicting none (1.04 against 0.54 J/m²). The dipole is unchecked. Where two metals' barriers were calculated to differ by 0.65 eV or more, the measured difference was typically a third of that, so a ranking of metals is the calculation's, and may not hold in real contacts. The 25 electron barriers that were calculated at 0.6 eV or less, with 1.5 eV or more for holes, were 0.5 eV too low on average. About a fifth of the library was added after this comparison: most of its magnets, ordered alloys and semimetals, every crystal of over 24 atoms, and those with Pr, Nd or a noble gas. Eleven electron barriers with those metals, seven of them Cr's, were then 0.77 eV off, or 0.43 without Cr on BN, which was 2.2 eV too low. Three more were stopped unfinished.", "properties": {"electron barrier": {"bar": "missed, with an error in a change of substrate of 0.63 eV, against a bar of 0.40 and 1.31 for predicting no change", "least_change_taken_as_resolved": "0.65 eV"}, "hole barrier": {"bar": "missed, with an error in a change of substrate of 0.80 eV, against a bar of 0.40 and 1.71 for predicting no change", "least_change_taken_as_resolved": "0.8 eV"}}, "failed": {"a barrier's change between two metals on one substrate": "an error of 0.44 eV, against a bar of 0.40 and 0.38 for predicting no change", "work of separation": "an error in a change of 1.04 J/m², against a bar of 0.45 and 0.54 for predicting no change"}}, "known_limit": "Against measurements of liquid metals on crystals with a gap, this method's works of separation did worse than predicting no change. They are those of ideal, clean faces, and can be many times the measured ones, above all on diamond, SiC and nitrides.", "warnings": ["Only those faces of BaB₂O₄ that have small cells were tried, so it may have one of lower energy.", "Nothing tests how far the two crystals would react in time, or whether this interface could be grown. Other faces, endings or oxygen contents can give very different values."], "caution": "Some of these results are doubtful; see the notes after them.", "substrate": {"formula": "BaB2O4", "space_group": "R3c", "lattice_lengths_A": [12.534, 12.534, 12.445], "face": "(11-20)", "cells_in_the_ending": 1, "outer_planes_before_relaxing": "O₂, Ba₂O at 0.5 Å, BaO at 0.9 Å, B₂O₂ at 1.3 Å", "on_the_relaxed_bare_face": "each element's outermost atom lies at a depth of 0.0 Å for O, 0.4 Å for Ba and 1.2 Å for B", "hse06_gap_eV": 6.72, "r2scan_rvv10_gap_without_spin_orbit_coupling_eV": 5.47, "spin_orbit_coupling_included": true, "bare_ionisation_energy_eV": 6.59, "bare_electron_affinity_eV": -0.13}, "film": {"formula": "Cu", "space_group": "Fm-3m", "lattice_lengths_A": [3.569, 3.569, 3.569], "face": "(110)", "cells_in_the_ending": 1, "outer_planes_before_relaxing": "Cu, Cu at 1.3 Å, Cu at 2.5 Å", "note": "The lattice lengths are the unstrained crystal's, and the bare levels the strained film's.", "bare_work_function_eV": 4.55}, "fit": "10 cells of Cu(110) on 1 of BaB₂O₄(11-20), with [3-3-2] along [1-10-1], in 90.1 Å² and 226 atoms; the film is strained by +0.7% and −0.7% in the plane and +0.3% along its normal", "values": {"electron_barrier_eV": 2.33, "hole_barrier_eV": 4.39, "work_of_separation_J_per_m2": 0.79, "shortest_distance_across_A": 1.97, "interface_dipole_eV": 2.35}, "standard_errors": {}, "definitions": {"electron_barrier_eV": "The substrate's conduction edge less the Fermi level.", "hole_barrier_eV": "The Fermi level less the substrate's valence edge.", "work_of_separation_J_per_m2": "The energy to part the interface into two relaxed slabs, with the film still strained.", "shortest_distance_across_A": "The shortest distance between an atom of the substrate and one of the film.", "interface_dipole_eV": "How far joining raises the film's levels against the substrate's, from where a common vacuum level puts them."}, "search": ["the learned potential PET-MAD, with D3's dispersion, relaxed 32 placings, and has a work of separation of 0.95 J/m² for this one", "BaB₂O₄ ends, before relaxing and in one cell of its face, in O₂, Ba₂O at 0.5 Å, BaO at 0.9 Å, B₂O₂ at 1.3 Å"], "other_endings": [], "bonding": "shortest distance across 1.97 Å (Cu–O, the film's atom first); contacts within 1.17 times their covalent radii and 0.7 Å of both atoms' shortest: Cu–O 4.4 per nm² at 1.97–2.17 Å, Cu–Ba 6.7 per nm² at 2.87–3.66 Å", "structure": {"cell_A": [[8.341, 0.0, 0.0], [-2.151, 10.797, 0.0], [0.0, 0.0, 44.8]], "symbols": "O O Ba Ba O O Ba B B O O B O O B O B O O B O O B O O B O B O O B O O B B Ba O O Ba Ba O O O O Ba Ba O O Ba B B O O B O O B O B O O B O O B O O B O B O O B O O B B Ba O O Ba Ba O O O O Ba Ba O O Ba B B O O B O O B O B O O B O O B O O B O B O O B O O B B Ba O O Ba Ba O O Cu Cu Cu Cu Cu Cu Cu Cu Cu Cu Cu Cu Cu Cu Cu Cu Cu Cu Cu Cu Cu Cu Cu Cu Cu Cu Cu Cu Cu Cu Cu Cu Cu Cu Cu Cu Cu Cu Cu Cu Cu Cu Cu Cu Cu Cu Cu Cu Cu Cu Cu Cu Cu Cu Cu Cu Cu Cu Cu Cu Cu Cu Cu Cu Cu Cu Cu Cu Cu Cu Cu Cu Cu Cu Cu Cu Cu Cu Cu Cu Cu Cu Cu Cu Cu Cu Cu Cu Cu Cu Cu Cu Cu Cu Cu Cu Cu Cu Cu Cu", "substrate_atoms": 126, "positions_from_the_learned_potential_A": [[5.58, 8.43, 7.06], [-0.62, 10.65, 7.45], [-0.64, 7.1, 7.5], [6.51, 3.11, 7.79], [5.52, 5.43, 7.76], [4.08, 2.24, 8.13], [1.86, 10.38, 8.1], [5.4, 8.79, 8.29], [1.13, 0.35, 8.58], [2.05, 3.55, 8.31], [3.41, 6.45, 8.37], [4.64, 5.87, 8.65], [0.0, 1.17, 8.82], [0.05, 4.83, 8.61], [3.18, 2.92, 8.83], [4.32, 9.53, 8.81], [1.16, 4.28, 9.09], [1.54, 7.83, 9.02], [6.33, 8.36, 9.3], [2.64, 7.14, 9.31], [1.93, 0.09, 9.75], [4.95, 5.73, 10.03], [-0.31, 1.73, 10.07], [3.33, 3.0, 10.23], [6.96, 2.5, 10.24], [4.14, 9.82, 10.17], [1.42, 4.38, 10.48], [6.25, 8.66, 10.66], [3.01, 10.38, 10.57], [3.11, 7.09, 10.66], [1.72, 0.65, 11.01], [0.56, 1.45, 11.12], [5.17, 9.48, 11.05], [4.25, 6.38, 11.07], [2.45, 3.67, 11.11], [-1.05, 5.35, 11.45], [-1.25, 8.18, 11.55], [2.49, 0.45, 12.05], [1.28, 8.72, 11.95], [4.97, 1.82, 12.01], [4.71, 6.33, 12.31], [2.63, 3.58, 12.42], [6.8, 3.58, 13.28], [0.54, 6.33, 13.39], [0.79, 1.94, 13.7], [5.42, 8.84, 13.75], [6.51, 0.51, 13.87], [2.94, 8.19, 14.2], [3.07, 5.41, 14.23], [6.62, 3.79, 14.57], [0.09, 6.5, 14.62], [0.98, 9.45, 14.63], [4.53, 1.53, 14.68], [5.76, 0.86, 14.89], [-1.1, 7.15, 14.94], [-1.13, 10.52, 15.06], [2.12, 8.76, 15.07], [5.51, 4.46, 15.1], [0.0, 9.97, 15.48], [2.61, 2.75, 15.5], [7.55, 3.3, 15.5], [3.71, 2.04, 15.7], [0.85, 6.03, 15.72], [6.09, 0.64, 16.24], [6.8, 7.43, 16.26], [2.3, 8.69, 16.46], [5.71, 8.14, 16.47], [5.25, 4.58, 16.48], [0.26, 9.86, 16.86], [7.37, 3.36, 16.89], [4.12, 5.12, 16.9], [4.14, 1.76, 17.02], [0.51, 6.26, 17.07], [-0.72, 6.93, 17.28], [6.23, 4.05, 17.34], [5.34, 1.1, 17.35], [1.37, 9.19, 17.39], [8.31, 0.01, 17.73], [-0.16, 2.79, 17.76], [1.27, 5.91, 18.09], [2.33, 3.44, 18.22], [3.88, 7.33, 18.26], [5.78, 0.93, 18.58], [1.55, 8.98, 18.68], [5.72, 8.98, 19.55], [1.61, 0.93, 19.65], [-0.31, 7.3, 19.88], [6.45, 3.35, 19.95], [5.45, 5.83, 20.12], [4.21, 2.6, 21.4], [2.02, 10.75, 20.45], [5.56, 9.12, 20.85], [1.19, 1.11, 20.9], [2.27, 3.9, 20.93], [3.47, 6.84, 20.92], [4.69, 6.16, 21.13], [0.01, 1.79, 21.22], [0.11, 4.87, 20.6], [3.21, 3.35, 21.8], [4.47, 9.79, 21.41], [1.12, 4.57, 21.37], [1.61, 8.12, 21.68], [6.46, 8.57, 21.78], [2.67, 7.37, 21.93], [1.92, 0.65, 22.05], [4.98, 5.89, 22.47], [-0.35, 2.19, 22.52], [3.0, 3.61, 23.19], [6.94, 2.97, 22.72], [4.25, 9.89, 22.79], [1.1, 4.9, 22.74], [6.27, 8.6, 23.18], [3.14, 10.49, 23.19], [3.07, 7.09, 23.26], [1.6, 1.03, 23.38], [0.46, 1.78, 23.57], [5.19, 9.34, 23.65], [4.19, 6.31, 23.56], [1.94, 4.35, 23.69], [7.17, 5.31, 24.05], [-1.23, 7.94, 23.97], [2.41, 0.69, 24.38], [1.13, 9.02, 24.06], [4.92, 2.02, 24.0], [4.57, 5.9, 24.76], [1.68, 4.56, 24.97], [6.23, 0.87, 37.74], [4.35, 1.95, 36.6], [6.24, 0.87, 35.3], [4.35, 1.95, 34.07], [6.23, 0.87, 32.83], [4.35, 1.95, 31.61], [6.24, 0.85, 30.34], [4.36, 1.95, 29.2], [6.25, 0.83, 27.8], [4.37, 1.99, 26.86], [5.56, 8.43, 37.74], [3.68, 9.51, 36.6], [5.56, 8.43, 35.3], [3.68, 9.51, 34.07], [5.56, 8.43, 32.83], [3.68, 9.5, 31.58], [5.57, 8.43, 30.34], [3.66, 9.49, 29.11], [5.55, 8.44, 27.83], [3.66, 9.47, 26.67], [7.04, 5.19, 37.74], [5.16, 6.27, 36.6], [7.04, 5.19, 35.3], [5.16, 6.27, 34.07], [7.04, 5.19, 32.83], [5.17, 6.27, 31.57], [7.04, 5.19, 30.31], [5.19, 6.28, 29.05], [7.04, 5.22, 27.72], [5.11, 6.35, 26.58], [0.18, 1.95, 37.74], [6.64, 3.03, 36.6], [0.18, 1.95, 35.3], [6.64, 3.03, 34.07], [0.18, 1.95, 32.83], [6.64, 3.03, 31.58], [0.18, 1.94, 30.32], [6.63, 3.03, 29.13], [0.21, 1.9, 27.78], [6.65, 3.02, 26.73], [-0.49, 9.51, 37.74], [5.97, 10.59, 36.6], [-0.49, 9.51, 35.3], [5.96, 10.59, 34.07], [-0.49, 9.51, 32.83], [5.97, 10.58, 31.58], [-0.5, 9.52, 30.33], [5.97, 10.58, 29.08], [-0.49, 9.57, 27.78], [5.95, 10.56, 26.62], [0.99, 6.27, 37.74], [-0.9, 7.35, 36.6], [0.99, 6.27, 35.3], [-0.9, 7.35, 34.07], [0.99, 6.27, 32.83], [-0.89, 7.35, 31.56], [0.98, 6.24, 30.33], [-0.88, 7.36, 29.05], [0.96, 6.22, 27.8], [-0.92, 7.46, 26.6], [2.47, 3.03, 37.74], [0.58, 4.11, 36.6], [2.47, 3.03, 35.3], [0.58, 4.11, 34.07], [2.47, 3.03, 32.83], [0.57, 4.1, 31.56], [2.45, 3.04, 30.34], [0.55, 4.09, 29.04], [2.46, 3.03, 27.85], [0.58, 4.02, 26.57], [1.79, 10.59, 37.74], [2.06, 0.87, 36.6], [1.8, 10.59, 35.3], [2.06, 0.87, 34.07], [1.79, 10.58, 32.83], [2.06, 0.87, 31.55], [1.79, 10.59, 30.34], [2.08, 0.88, 29.01], [1.79, 10.59, 27.79], [2.1, 0.91, 26.41], [3.27, 7.35, 37.74], [1.39, 8.43, 36.6], [3.28, 7.35, 35.3], [1.39, 8.43, 34.07], [3.27, 7.35, 32.83], [1.39, 8.42, 31.61], [3.29, 7.33, 30.35], [1.38, 8.42, 29.2], [3.28, 7.3, 27.86], [1.41, 8.37, 26.86], [4.75, 4.11, 37.74], [2.87, 5.19, 36.6], [4.76, 4.11, 35.3], [2.87, 5.19, 34.07], [4.75, 4.11, 32.83], [2.87, 5.19, 31.56], [4.75, 4.13, 30.34], [2.86, 5.18, 29.04], [4.76, 4.16, 27.82], [2.88, 5.16, 26.51]], "relaxed_positions_A": [[5.58, 8.43, 7.06], [-0.62, 10.65, 7.45], [-0.64, 7.1, 7.5], [6.51, 3.11, 7.79], [5.52, 5.43, 7.76], [4.08, 2.24, 8.13], [1.86, 10.38, 8.1], [5.4, 8.79, 8.29], [1.13, 0.35, 8.58], [2.05, 3.55, 8.31], [3.41, 6.45, 8.37], [4.64, 5.87, 8.65], [0.0, 1.17, 8.82], [0.05, 4.83, 8.61], [3.18, 2.92, 8.83], [4.32, 9.53, 8.81], [1.16, 4.28, 9.09], [1.54, 7.83, 9.02], [6.33, 8.36, 9.3], [2.64, 7.14, 9.31], [1.93, 0.09, 9.75], [4.95, 5.73, 10.03], [-0.31, 1.73, 10.07], [3.33, 3.0, 10.23], [6.96, 2.5, 10.24], [4.14, 9.82, 10.17], [1.42, 4.38, 10.48], [6.25, 8.66, 10.66], [3.01, 10.38, 10.57], [3.11, 7.09, 10.66], [1.72, 0.65, 11.01], [0.56, 1.45, 11.12], [5.17, 9.48, 11.05], [4.25, 6.38, 11.07], [2.45, 3.67, 11.11], [-1.05, 5.35, 11.45], [-1.25, 8.18, 11.55], [2.49, 0.45, 12.05], [1.28, 8.72, 11.95], [4.97, 1.82, 12.01], [4.71, 6.33, 12.31], [2.63, 3.58, 12.42], [6.8, 3.58, 13.28], [0.54, 6.33, 13.39], [0.79, 1.94, 13.7], [5.42, 8.84, 13.75], [6.51, 0.51, 13.87], [2.94, 8.19, 14.2], [3.07, 5.41, 14.23], [6.62, 3.79, 14.57], [0.09, 6.5, 14.62], [0.98, 9.45, 14.63], [4.53, 1.53, 14.68], [5.76, 0.86, 14.89], [-1.1, 7.15, 14.94], [-1.13, 10.52, 15.06], [2.12, 8.76, 15.07], [5.51, 4.46, 15.1], [0.0, 9.97, 15.48], [2.61, 2.75, 15.5], [7.55, 3.3, 15.5], [3.71, 2.04, 15.7], [0.85, 6.03, 15.72], [6.09, 0.64, 16.24], [6.8, 7.43, 16.26], [2.3, 8.69, 16.46], [5.71, 8.14, 16.47], [5.25, 4.58, 16.48], [0.26, 9.86, 16.86], [7.37, 3.36, 16.89], [4.12, 5.12, 16.9], [4.14, 1.76, 17.02], [0.51, 6.26, 17.07], [-0.72, 6.93, 17.28], [6.23, 4.05, 17.34], [5.34, 1.1, 17.35], [1.37, 9.19, 17.39], [8.31, 0.01, 17.73], [-0.16, 2.79, 17.76], [1.27, 5.91, 18.09], [2.33, 3.44, 18.22], [3.88, 7.33, 18.26], [5.78, 0.93, 18.58], [1.55, 8.98, 18.68], [5.72, 8.98, 19.55], [1.61, 0.93, 19.65], [-0.29, 7.29, 19.93], [6.46, 3.35, 20.01], [5.45, 5.82, 20.06], [4.24, 2.58, 21.38], [2.03, 10.73, 20.53], [5.58, 9.15, 20.85], [1.2, 1.11, 20.9], [2.29, 3.88, 20.94], [3.47, 6.81, 20.9], [4.71, 6.15, 21.1], [0.0, 1.76, 21.23], [0.15, 4.86, 20.59], [3.24, 3.34, 21.81], [4.49, 9.81, 21.41], [1.15, 4.56, 21.38], [1.65, 8.12, 21.69], [6.52, 8.64, 21.74], [2.71, 7.37, 21.93], [1.94, 0.66, 22.04], [5.05, 5.9, 22.43], [-0.33, 2.18, 22.55], [3.04, 3.61, 23.18], [6.95, 2.96, 22.74], [4.3, 9.89, 22.8], [1.12, 4.89, 22.74], [6.35, 8.61, 23.15], [3.18, 10.48, 23.21], [3.14, 7.1, 23.25], [1.64, 1.02, 23.38], [0.49, 1.77, 23.58], [5.26, 9.34, 23.63], [4.27, 6.33, 23.54], [1.97, 4.35, 23.71], [7.23, 5.32, 24.16], [-1.14, 7.92, 23.88], [2.46, 0.67, 24.37], [1.19, 8.99, 24.17], [4.93, 2.0, 24.1], [4.68, 5.95, 24.74], [1.7, 4.54, 24.99], [6.24, 0.84, 37.88], [4.36, 1.92, 36.74], [6.24, 0.84, 35.45], [4.36, 1.92, 34.21], [6.24, 0.84, 32.97], [4.36, 1.92, 31.74], [6.25, 0.82, 30.46], [4.37, 1.92, 29.3], [6.27, 0.79, 27.9], [4.4, 1.95, 26.95], [5.57, 8.39, 37.88], [3.69, 9.47, 36.74], [5.57, 8.4, 35.45], [3.69, 9.47, 34.21], [5.57, 8.39, 32.97], [3.68, 9.47, 31.72], [5.57, 8.39, 30.46], [3.67, 9.45, 29.23], [5.56, 8.4, 27.92], [3.66, 9.43, 26.78], [7.05, 5.15, 37.88], [5.17, 6.23, 36.74], [7.05, 5.16, 35.45], [5.17, 6.23, 34.21], [7.05, 5.15, 32.97], [5.18, 6.24, 31.69], [7.05, 5.16, 30.43], [5.19, 6.24, 29.15], [7.04, 5.18, 27.81], [5.1, 6.32, 26.63], [0.19, 1.92, 37.88], [6.65, 3.0, 36.74], [0.19, 1.92, 35.45], [6.65, 3.0, 34.21], [0.19, 1.92, 32.97], [6.64, 3.0, 31.71], [0.19, 1.9, 30.44], [6.64, 2.99, 29.23], [0.22, 1.86, 27.86], [6.67, 2.97, 26.82], [-0.48, 9.47, 37.88], [5.98, 10.55, 36.74], [-0.48, 9.48, 35.45], [5.97, 10.55, 34.21], [-0.48, 9.47, 32.97], [5.97, 10.55, 31.72], [-0.49, 9.49, 30.45], [5.97, 10.55, 29.21], [-0.49, 9.55, 27.88], [5.96, 10.52, 26.71], [1.0, 6.23, 37.88], [-0.89, 7.31, 36.74], [1.0, 6.24, 35.45], [-0.89, 7.31, 34.21], [1.0, 6.23, 32.97], [-0.88, 7.31, 31.7], [1.0, 6.21, 30.45], [-0.88, 7.33, 29.2], [0.97, 6.18, 27.9], [-0.9, 7.41, 26.77], [2.48, 2.99, 37.88], [0.59, 4.08, 36.74], [2.48, 3.0, 35.45], [0.59, 4.07, 34.21], [2.47, 2.99, 32.97], [0.58, 4.07, 31.69], [2.46, 3.01, 30.46], [0.57, 4.05, 29.15], [2.48, 2.98, 27.92], [0.6, 3.97, 26.66], [1.8, 10.55, 37.88], [2.07, 0.84, 36.74], [1.81, 10.56, 35.45], [2.07, 0.84, 34.21], [1.8, 10.55, 32.97], [2.07, 0.84, 31.69], [1.8, 10.56, 30.46], [2.09, 0.85, 29.13], [1.8, 10.56, 27.89], [2.11, 0.87, 26.5], [3.28, 7.31, 37.88], [1.4, 8.39, 36.74], [3.29, 7.32, 35.45], [1.4, 8.39, 34.21], [3.28, 7.31, 32.97], [1.4, 8.39, 31.74], [3.29, 7.29, 30.46], [1.39, 8.39, 29.31], [3.27, 7.27, 27.94], [1.41, 8.34, 26.96], [4.76, 4.07, 37.88], [2.88, 5.15, 36.74], [4.77, 4.08, 35.45], [2.88, 5.15, 34.21], [4.76, 4.07, 32.97], [2.88, 5.15, 31.7], [4.76, 4.1, 30.45], [2.87, 5.14, 29.15], [4.76, 4.13, 27.89], [2.85, 5.12, 26.61]], "largest_force_eV_per_A": 0.089}, "notes_on_the_results": {"warnings": ["The joined cell has rearranged, moving an atom of O in BaB₂O₄ by 1.3 Å, and another search could end elsewhere."]}, "run_times": ["structure search with the learned potential PET-MAD and D3 (226 atoms): 644 s on 16 vCPUs (Intel Xeon).", "r²SCAN+rVV10 potentials and edges of a bulk crystal in our DFT code (42 atoms): 18 s on 16 vCPUs (AMD EPYC).", "HSE06 band edges of a bulk crystal in our DFT code (42 atoms): 25 s on 60 vCPUs (AMD EPYC).", "r²SCAN+rVV10 relaxation of a slab in our DFT code, 3 runs (100 to 226 atoms): 90 to 2,635 s each on 16 vCPUs (AMD EPYC).", "r²SCAN+rVV10 single point of a slab in our DFT code (226 atoms): 630 s on 60 vCPUs (Intel Xeon).", "r²SCAN+rVV10 single point of a slab in our DFT code, 2 runs (100 to 126 atoms): 132 to 182 s each on 16 vCPUs (AMD EPYC, Intel Xeon)."]}